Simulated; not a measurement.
{"material": "R-3m RbSmSe₂(0001) on R-3m Bi₂Te₃(0001)", "family": "junctions of semiconductors and insulators", "design": {"substrate": "Bi2Te3", "film": "RbSmSe2", "fit": 1}, "method": "One abrupt interface between two stoichiometric slabs in vacuum, at 0 K, with the film strained to the substrate. Indices are on the axes of each space group's standard setting. Each crystal was relaxed beforehand in r²SCAN+rVV10 in VASP. The learned potential PET-MAD ranked its faces and endings, and with D3 chose the arrangement, and but for magnetic metals and some other magnets set the film's thinning and inner displacements and each slab's far face, which DFT holds as they are. r²SCAN+rVV10 in our DFT code (PAW, 480 eV, dipole correction) relaxed up to 6 Å on each side of the interface, and the same atoms of each slab alone, for up to three pairs of endings. The values are those of the pair with the highest work of separation less the cost of its two cuts, which is the potential's less what the bare slabs gain in DFT. Band edges are those of the unstrained bulk crystals in HSE06, plus any spin–orbit shift, lined up by the atoms' potentials in each slab's middle, and followed to the interface along any field there. The spin–orbit shifts of Bi₂Te₃ are HSE06's own, on that build. They're how far the whole zone's edges move, against the mean potential, when the coupling is turned on. The spin–orbit shifts of RbSmSe₂ are from r²SCAN in VASP.", "check_against_measurements": {"summary": "The valence offsets were compared with published measurements on 103 pairs, whatever face was measured, and the conduction offsets on 40, many of them derived from measured gaps. They were 0.91 and 0.93 eV off (root mean square). Half of the valence offsets were within 0.38 eV, but 19 missed by over 1 eV, and the worst by 3.9 eV. Sorted afterwards, those with a face that is said to be made neutral by a partly filled plane, or with a warning of a field, did no better than predicting no change, and those with a gap of over 6 eV were about 1.2 eV off. The work and the dipole are unchecked. About a fifth of the library was added after this comparison: most of its magnets, ordered alloys and semimetals, every crystal of over 24 atoms, and those with Pr, Nd or a noble gas.", "properties": {"valence offset": {"bar": "missed, with a mean error in a change of 0.92 eV, against a bar of 0.35 and 1.76 for predicting no change", "least_change_taken_as_resolved": "0.95 eV"}, "conduction offset": {"bar": "missed, with a mean error in a change of 0.70 eV, against a bar of 0.35 and 1.42 for predicting no change", "least_change_taken_as_resolved": "0.95 eV"}}}, "known_limit": "Where our DFT code holds a lanthanide's 4f shell in the core, it uses pslibrary's PAW files with an added f projector. That projector was set by agreement with VASP, so a repeat in VASP isn't wholly independent. Our DFT code often warns that a k-mesh, which is shifted off Γ, lacks the crystal's symmetry. For 107 bulk crystals with that warning, the HSE06 gaps were within 0.1 eV of VASP's. Its effect on the slabs is untested.", "warnings": ["The 4f electrons of Sm are held in the core, as for a trivalent atom, by pslibrary's PAW files with an added f projector that was set by agreement with VASP.", "Nothing tests how far the two crystals would react in time, or whether this interface could be grown. Other faces, endings or oxygen contents can give very different values."], "caution": "Some of these results are doubtful; see the notes after them.", "substrate": {"formula": "Bi2Te3", "space_group": "R-3m", "lattice_lengths_A": [4.393, 4.393, 31.582], "face": "(0001)", "cells_in_the_ending": 1, "outer_planes_before_relaxing": "Te, Bi at 1.7 Å", "on_the_relaxed_bare_face": "each element's outermost atom lies at a depth of 0.0 Å for Te and 1.7 Å for Bi", "hse06_gap_eV": 0.08, "r2scan_rvv10_gap_without_spin_orbit_coupling_eV": 0.72, "spin_orbit_coupling_included": true, "bare_ionisation_energy_eV": 5.29, "bare_electron_affinity_eV": 5.21}, "film": {"formula": "RbSmSe2", "space_group": "R-3m", "lattice_lengths_A": [4.289, 4.289, 23.726], "face": "(0001)", "cells_in_the_ending": 2, "outer_planes_before_relaxing": "Rb, Se₂ at 2.4 Å", "on_the_relaxed_bare_face": "each element's outermost atom lies at a depth of 0.0 Å for Rb, 2.0 Å for Se and 3.5 Å for Sm", "note": "The lattice lengths are the unstrained crystal's, and the bare levels the strained film's.", "hse06_gap_eV": 2.51, "r2scan_rvv10_gap_without_spin_orbit_coupling_eV": 2.19, "spin_orbit_coupling_included": true, "bare_ionisation_energy_eV": 2.27, "bare_electron_affinity_eV": -0.24}, "fit": "2 cells of RbSmSe₂(0001) on 2 of Bi₂Te₃(0001), with [11-20] along [1-210], in 33.4 Å² and 54 atoms; the film is strained by +2.4% and +2.4% in the plane and −1.5% along its normal", "values": {"valence_offset_eV": null, "conduction_offset_eV": null, "work_of_separation_J_per_m2": 0.24, "shortest_distance_across_A": 3.8, "interface_dipole_eV": null, "alignment": null}, "standard_errors": {"valence_offset_eV": null, "conduction_offset_eV": null, "interface_dipole_eV": null}, "definitions": {"valence_offset_eV": "The film's valence edge less the substrate's.", "conduction_offset_eV": "The film's conduction edge less the substrate's.", "work_of_separation_J_per_m2": "The energy to part the interface into two relaxed slabs, with the film still strained.", "shortest_distance_across_A": "The shortest distance between an atom of the substrate and one of the film.", "interface_dipole_eV": "How far joining raises the film's levels against the substrate's, from where a common vacuum level puts them.", "standard_errors": "Rough allowances for tied endings, a field in a slab, charge in r²SCAN's bands or a semimetal's gap on the k-mesh. They aren't statistical, and leave out the method's own error."}, "search": ["the learned potential PET-MAD, with D3's dispersion, relaxed 32 placings, and has a work of separation of 0.45 J/m² for this one", "Bi₂Te₃ ends, before relaxing and in one cell of its face, in Te, Bi at 1.7 Å", "RbSmSe₂(0001) is made neutral by a partly filled outer plane, and ends, before relaxing and in 2 cells of its face, in Rb, Se₂ at 2.4 Å", "the potential has no spin, and was given Y in place of Sm"], "other_endings": [], "bonding": "shortest distance across 3.80 Å (Rb–Te, the film's atom first); contacts within 1.17 times their covalent radii and 0.7 Å of both atoms' shortest: Rb–Te 9.0 per nm² at 3.80–3.82 Å", "structure": {"cell_A": [[4.393, 0.0, 0.0], [0.0, 7.609, 0.0], [0.0, 0.0, 67.2]], "symbols": "Te Bi Te Bi Te Te Bi Te Bi Te Te Bi Te Bi Te Te Bi Te Bi Te Te Bi Te Bi Te Te Bi Te Bi Te Rb Se Se Sm Sm Se Se Rb Rb Se Se Sm Sm Se Se Rb Rb Se Se Sm Sm Se Se Rb", "substrate_atoms": 30, "positions_from_the_learned_potential_A": [[0.01, 0.0, 6.66], [2.2, 1.27, 8.36], [0.0, 2.54, 10.43], [0.0, 0.0, 12.46], [2.2, 1.27, 14.18], [0.0, 2.54, 17.19], [2.2, 3.8, 18.91], [2.2, 1.27, 20.95], [0.0, 2.54, 22.99], [2.2, 3.8, 24.71], [2.2, 1.27, 27.72], [4.39, 2.54, 29.44], [4.39, 7.61, 31.51], [2.19, 1.23, 33.52], [4.39, 2.55, 35.23], [2.2, 3.81, 6.66], [0.01, 5.08, 8.36], [2.2, 6.34, 10.43], [2.2, 3.8, 12.46], [4.39, 5.07, 14.18], [2.2, 6.34, 17.19], [4.39, 7.61, 18.91], [4.39, 5.07, 20.95], [2.2, 6.34, 22.99], [4.39, 7.61, 24.71], [0.0, 5.07, 27.72], [2.2, 6.34, 29.44], [2.2, 3.8, 31.52], [4.39, 5.09, 33.53], [2.19, 6.32, 35.28], [2.2, 1.26, 60.54], [2.2, 6.36, 58.48], [4.39, 2.55, 58.51], [2.19, 3.85, 57.04], [4.39, 7.59, 57.0], [2.19, 1.28, 55.53], [4.39, 5.09, 55.53], [4.39, 2.55, 53.19], [2.19, 6.36, 53.19], [4.39, 0.02, 50.85], [2.2, 3.82, 50.85], [4.39, 5.09, 49.29], [2.19, 1.29, 49.29], [4.39, 2.55, 47.74], [2.19, 6.36, 47.74], [2.19, 3.82, 45.4], [4.39, 0.02, 45.4], [2.19, 1.27, 43.14], [4.39, 5.11, 43.13], [2.19, 6.33, 41.56], [4.39, 2.58, 41.62], [2.19, 3.81, 40.17], [4.39, 0.04, 40.16], [2.19, 1.29, 37.97]], "relaxed_positions_A": [[0.01, 0.0, 6.66], [2.2, 1.27, 8.36], [0.0, 2.54, 10.43], [0.0, 0.0, 12.46], [2.2, 1.27, 14.18], [0.0, 2.54, 17.19], [2.2, 3.8, 18.91], [2.2, 1.27, 20.95], [0.0, 2.54, 22.99], [2.2, 3.8, 24.71], [2.2, 1.27, 27.72], [4.39, 2.54, 29.44], [4.39, 7.61, 31.5], [2.19, 1.23, 33.51], [4.39, 2.54, 35.2], [2.2, 3.81, 6.66], [0.01, 5.08, 8.36], [2.2, 6.34, 10.43], [2.2, 3.8, 12.46], [4.39, 5.07, 14.18], [2.2, 6.34, 17.19], [4.39, 7.61, 18.91], [4.39, 5.07, 20.95], [2.2, 6.34, 22.99], [4.39, 7.61, 24.71], [0.0, 5.07, 27.72], [2.2, 6.34, 29.44], [2.2, 3.8, 31.5], [4.39, 5.08, 33.51], [2.19, 6.32, 35.24], [2.19, 1.26, 60.65], [2.2, 6.36, 58.59], [4.39, 2.55, 58.62], [2.19, 3.86, 57.15], [4.39, 7.6, 57.1], [2.19, 1.29, 55.63], [4.39, 5.09, 55.63], [4.39, 2.56, 53.29], [2.19, 6.36, 53.29], [4.39, 0.02, 50.95], [2.19, 3.83, 50.95], [4.39, 5.1, 49.4], [2.19, 1.29, 49.4], [4.39, 2.56, 47.84], [2.19, 6.36, 47.84], [2.19, 3.83, 45.5], [4.39, 0.02, 45.5], [2.19, 1.28, 43.19], [4.39, 5.11, 43.19], [2.19, 6.34, 41.61], [4.39, 2.58, 41.65], [2.19, 3.82, 40.14], [4.39, 0.03, 40.12], [2.19, 1.31, 38.05]], "largest_force_eV_per_A": 0.012}, "notes_on_the_results": {"warnings": ["Spin–orbit coupling may close or invert Bi₂Te₃'s gap, so its edges may be out by a few tenths of an eV.", "RbSmSe₂'s bare levels, and so the dipole, are those of its partly filled plane, and may be far from a real surface's. So may the line-up, where the crystals hardly bond.", "The comparison with measurements had no search of the whole zone, and took every spin–orbit shift from r²SCAN, so it doesn't test how the edges of Bi₂Te₃ are found here."], "why_null": "Values of valence_offset_eV, conduction_offset_eV, interface_dipole_eV and alignment that aren't known to be sound are left out."}, "run_times": ["structure search with the learned potential PET-MAD and D3 (54 atoms): 75 s on 16 vCPUs (AMD EPYC).", "r²SCAN+rVV10 potentials and edges of a bulk crystal in our DFT code, 2 runs (4 to 5 atoms): 5 to 7 s each on 16 vCPUs (AMD EPYC).", "HSE06 band edges of a bulk crystal in our DFT code (5 atoms): 10 s on 16 vCPUs (AMD EPYC).", "HSE06 band edges of a bulk crystal in our DFT code (4 atoms): 21 s on 16 vCPUs (AMD EPYC).", "r²SCAN+rVV10 relaxation of a slab in our DFT code, 3 runs (24 to 54 atoms): 23 to 599 s each on 16 vCPUs (AMD EPYC, Intel Xeon).", "r²SCAN+rVV10 single point of a slab in our DFT code, 3 runs (24 to 54 atoms): 24 to 612 s each on 16 vCPUs (AMD EPYC, Intel Xeon).", "HSE06 band edges of Bi₂Te₃, at listed points and over the zone, in our DFT code (5 atoms): 14 s on 16 vCPUs (AMD EPYC).", "HSE06 band edges of Bi₂Te₃ over the zone, without and with spin–orbit coupling, each started from r²SCAN, in our DFT code (5 atoms): 174 s on 16 vCPUs (Intel Xeon).", "HSE06 band edges of RbSmSe₂, at listed points and over the zone, in our DFT code (4 atoms): 17 s on 16 vCPUs (AMD EPYC)."]}